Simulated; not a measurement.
{"series": "The Σ59 (553)[1-10] symmetric tilt boundary in fluorite crystals", "what_changes": "the crystal", "about": "These values are gathered from the members' own records, and the series may have further members that aren't given here. A pair of members is compared in the methods that have both. The methods disagree on it if two put it in opposite orders, each by more than any stated margin, and it's otherwise too close to tell if one is within that margin. Signs are counted likewise. A percentage is null where the mean size is within the margin. Agreement between methods doesn't show that they're right.", "quantities": [{"quantity": "the boundary's energy, in J/m²", "methods_and_checks": ["DFT at 0 K in the DFT code, on the lowest form that a search with potentials found, but for any that was set aside. r²SCAN relaxed it, and PBEsol and RPBE are single points, scaled to their own bulk volumes. The boundary has the crystal's own composition. The parted faces keep the boundary's repeat, with no larger reconstruction, and may keep part of the boundary. A larger repeat or a further search may find a weaker cut. Our energies of conducting compounds' boundaries have no lab check, as we found no usable measurement."], "members": [{"member": "CoSi2", "note": "So one of another composition may be lower. Few or none of the search's random starts led straight to this form, so a lower one may well exist. The grains are distorted even in their middles (an atom's neighbours lie up to 0.13 Å from their places), so the two boundaries interact. ", "r²SCAN": 1.242, "PBEsol": 1.154, "RPBE": 1.022}, {"member": "NiSi2", "r²SCAN": 0.879, "PBEsol": 0.939, "RPBE": 0.766}], "agreement": {"margin": 0.02, "all methods": {"on_each_member's_sign": {"agree": 2, "disagree": 0}, "on_each_pair's_order": {"agree": 1, "disagree": 0}}, "PBEsol against r²SCAN": {"on_each_member's_sign": {"agree": 2, "disagree": 0}, "on_each_pair's_order": {"agree": 1, "disagree": 0}, "mean_difference": -0.014, "mean_absolute_difference_as_percent_of_the_mean_size": 7.0, "mean_absolute_difference_in_changes_between_members_as_percent_of_their_mean_size": 40.8}, "RPBE against r²SCAN": {"on_each_member's_sign": {"agree": 2, "disagree": 0}, "on_each_pair's_order": {"agree": 1, "disagree": 0}, "mean_difference": -0.166, "mean_absolute_difference_as_percent_of_the_mean_size": 15.7, "mean_absolute_difference_in_changes_between_members_as_percent_of_their_mean_size": 29.5}}}, {"quantity": "the work of separation, in J/m²", "methods_and_checks": ["DFT at 0 K in the DFT code, on the lowest form that a search with potentials found, but for any that was set aside. r²SCAN relaxed it, and PBEsol and RPBE are single points, scaled to their own bulk volumes. The boundary has the crystal's own composition. The parted faces keep the boundary's repeat, with no larger reconstruction, and may keep part of the boundary. A larger repeat or a further search may find a weaker cut. Our energies of conducting compounds' boundaries have no lab check, as we found no usable measurement."], "members": [{"member": "CoSi2", "note": "So one of another composition may be lower. Few or none of the search's random starts led straight to this form, so a lower one may well exist. The grains are distorted even in their middles (an atom's neighbours lie up to 0.13 Å from their places), so the two boundaries interact. ", "r²SCAN": 2.56, "PBEsol": 2.7, "RPBE": 1.96}, {"member": "NiSi2", "r²SCAN": 1.5, "PBEsol": 1.65, "RPBE": 1.1}], "agreement": {"margin": 0.04, "all methods": {"on_each_member's_sign": {"agree": 2, "disagree": 0}, "on_each_pair's_order": {"agree": 1, "disagree": 0}}, "PBEsol against r²SCAN": {"on_each_member's_sign": {"agree": 2, "disagree": 0}, "on_each_pair's_order": {"agree": 1, "disagree": 0}, "mean_difference": 0.145, "mean_absolute_difference_as_percent_of_the_mean_size": 7.1, "mean_absolute_difference_in_changes_between_members_as_percent_of_their_mean_size": 0.9}, "RPBE against r²SCAN": {"on_each_member's_sign": {"agree": 2, "disagree": 0}, "on_each_pair's_order": {"agree": 1, "disagree": 0}, "mean_difference": -0.5, "mean_absolute_difference_as_percent_of_the_mean_size": 24.6, "mean_absolute_difference_in_changes_between_members_as_percent_of_their_mean_size": 18.9}}}, {"quantity": "the excess volume, in Å³/Å²", "methods_and_checks": ["DFT at 0 K in the DFT code, on the lowest form that a search with potentials found, but for any that was set aside. r²SCAN relaxed it, and PBEsol and RPBE are single points, scaled to their own bulk volumes. The boundary has the crystal's own composition. The parted faces keep the boundary's repeat, with no larger reconstruction, and may keep part of the boundary. A larger repeat or a further search may find a weaker cut. Our energies of conducting compounds' boundaries have no lab check, as we found no usable measurement."], "members": [{"member": "CoSi2", "note": "So one of another composition may be lower. Few or none of the search's random starts led straight to this form, so a lower one may well exist. The grains are distorted even in their middles (an atom's neighbours lie up to 0.13 Å from their places), so the two boundaries interact. ", "r²SCAN": 0.11}, {"member": "NiSi2", "r²SCAN": 0.44}]}]}